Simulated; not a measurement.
{"series": "Wet etching by OH⁻ with N(CH₃)₄⁺, with 3 further water molecules: Si–NHSiH₃, with NH₂ or CH₃ on the centre", "what_changes": "the number of CH₃ groups on the centre", "about": "These values are gathered from the members' own records, and the series may have further members that aren't given here. A pair of members is compared in the methods that have both. The methods disagree on it if two put it in opposite orders, each by more than any stated margin, and it's otherwise too close to tell if one is within that margin. Signs are counted likewise. A percentage is null where the mean size is within the margin. Agreement between methods doesn't show that they're right.", "quantities": [{"quantity": "the free-energy barrier at 25 °C, in kJ/mol, as the largest rise from the separate reactants, their complex or an intermediate", "methods_and_checks": ["Each cluster is a free molecule, whose name gives the bond that breaks after a dash, or as atoms 1 and 2 of its SMILES, and one step's rate isn't a film's etch rate. The functionals' values are def2-TZVPD single points by PySCF 2.15.1, in SMD water unless another continuum is named, on B3LYP-D4's structures, which a learned potential proposed, and with B3LYP-D4's vibrations. Any CCSD(T) is Psi4 1.11's DLPNO, with MP2's correction to the basis limit and ωB97M-V's solvation. The separate reactants are the cluster alone, and the etchant with its waters, each at 1 mol/L but for water, which is pure. Every method's barrier is along the path whose top is the lowest found by ωB97M-V, though it may start from a minimum beside that path, and every method's highest free energy is on that same path, which needn't be the lowest by the other methods. These calculations missed their check against measurements. ωB97M-V's barriers are 13 kJ/mol (17%) off on average for molecules in water, and order 49 of 53 clearly different pairs rightly, but its differences are about as far off as the measured ones are large. Against films' etch rates it's 27 kJ/mol (30%) off for Si, Ge and their compounds, and 44 (54%) too low for metals' oxides. It orders only 24 of 35 clear pairs of films rightly, and wrongly makes nitride faster than silica in dilute HF, and Ge slower than Si in H₂O₂.", "Water's own path also runs in such a bath, so a barrier above water's doesn't mean that this etchant slows the step.", "The etchant's parts start together, and the cost of bringing them together from a dilute bath is left out."], "members": [{"member": "Si(NH₂)₃–NHSiH₃", "note": "Associative. Its zero leaves out the coming together of C₄H₁₂N⁺ and OH⁻ from a dilute bath, whose free energy is +6 kJ/mol by ωB97M-V at 1 mol/L, from three waters round each.", "ωB97M-V": 71.6, "PBE0-D3(BJ)": 71.4, "r²SCAN-D4": 69.3, "LC-ωPBE-D3(BJ)": 74.4, "ωB97M-V in C-PCM": 81.2}, {"member": "Si(CH₃)(NH₂)₂–NHSiH₃", "note": "Associative. Its zero leaves out the coming together of C₄H₁₂N⁺ and OH⁻ from a dilute bath, whose free energy is +6 kJ/mol by ωB97M-V at 1 mol/L, from three waters round each.", "ωB97M-V": 71.3, "PBE0-D3(BJ)": 71.5, "r²SCAN-D4": 69.8, "LC-ωPBE-D3(BJ)": 74.1, "ωB97M-V in C-PCM": 79.5}, {"member": "Si(CH₃)₂(NH₂)–NHSiH₃", "note": "Associative. Its zero leaves out the coming together of C₄H₁₂N⁺ and OH⁻ from a dilute bath, whose free energy is +6 kJ/mol by ωB97M-V at 1 mol/L, from three waters round each.", "ωB97M-V": 79.5, "PBE0-D3(BJ)": 78.2, "r²SCAN-D4": 74.0, "LC-ωPBE-D3(BJ)": 84.2, "ωB97M-V in C-PCM": 85.5}, {"member": "Si(CH₃)₃–NHSiH₃", "note": "Associative. Its zero leaves out the coming together of C₄H₁₂N⁺ and OH⁻ from a dilute bath, whose free energy is +6 kJ/mol by ωB97M-V at 1 mol/L, from three waters round each.", "ωB97M-V": 88.7, "PBE0-D3(BJ)": 93.1, "r²SCAN-D4": 85.2, "LC-ωPBE-D3(BJ)": 97.0, "ωB97M-V in C-PCM": 87.7}], "agreement": {"margin": 4.0, "all methods": {"on_each_member's_sign": {"agree": 4, "disagree": 0}, "on_each_pair's_order": {"agree": 4, "disagree": 0, "too_close_to_tell": 2}}, "PBE0-D3(BJ) against ωB97M-V": {"on_each_member's_sign": {"agree": 4, "disagree": 0}, "on_each_pair's_order": {"agree": 5, "disagree": 0, "too_close_to_tell": 1}, "mean_difference": 0.775, "mean_absolute_difference_as_percent_of_the_mean_size": 2.0, "mean_absolute_difference_in_changes_between_members_as_percent_of_their_mean_size": 29.1}, "r²SCAN-D4 against ωB97M-V": {"on_each_member's_sign": {"agree": 4, "disagree": 0}, "on_each_pair's_order": {"agree": 5, "disagree": 0, "too_close_to_tell": 1}, "mean_difference": -3.2, "mean_absolute_difference_as_percent_of_the_mean_size": 4.1, "mean_absolute_difference_in_changes_between_members_as_percent_of_their_mean_size": 22.0}, "LC-ωPBE-D3(BJ) against ωB97M-V": {"on_each_member's_sign": {"agree": 4, "disagree": 0}, "on_each_pair's_order": {"agree": 5, "disagree": 0, "too_close_to_tell": 1}, "mean_difference": 4.65, "mean_absolute_difference_as_percent_of_the_mean_size": 6.0, "mean_absolute_difference_in_changes_between_members_as_percent_of_their_mean_size": 30.6}, "ωB97M-V in C-PCM against ωB97M-V": {"on_each_member's_sign": {"agree": 4, "disagree": 0}, "on_each_pair's_order": {"agree": 4, "disagree": 0, "too_close_to_tell": 2}, "mean_difference": 5.7, "mean_absolute_difference_as_percent_of_the_mean_size": 8.0, "mean_absolute_difference_in_changes_between_members_as_percent_of_their_mean_size": 56.6}}}, {"quantity": "the path's highest free energy above the separate reactants at 25 °C, in kJ/mol", "methods_and_checks": ["Each cluster is a free molecule, whose name gives the bond that breaks after a dash, or as atoms 1 and 2 of its SMILES, and one step's rate isn't a film's etch rate. The functionals' values are def2-TZVPD single points by PySCF 2.15.1, in SMD water unless another continuum is named, on B3LYP-D4's structures, which a learned potential proposed, and with B3LYP-D4's vibrations. Any CCSD(T) is Psi4 1.11's DLPNO, with MP2's correction to the basis limit and ωB97M-V's solvation. The separate reactants are the cluster alone, and the etchant with its waters, each at 1 mol/L but for water, which is pure. Every method's barrier is along the path whose top is the lowest found by ωB97M-V, though it may start from a minimum beside that path, and every method's highest free energy is on that same path, which needn't be the lowest by the other methods. These calculations missed their check against measurements. ωB97M-V's barriers are 13 kJ/mol (17%) off on average for molecules in water, and order 49 of 53 clearly different pairs rightly, but its differences are about as far off as the measured ones are large. Against films' etch rates it's 27 kJ/mol (30%) off for Si, Ge and their compounds, and 44 (54%) too low for metals' oxides. It orders only 24 of 35 clear pairs of films rightly, and wrongly makes nitride faster than silica in dilute HF, and Ge slower than Si in H₂O₂.", "Water's own path also runs in such a bath, so a barrier above water's doesn't mean that this etchant slows the step.", "The etchant's parts start together, and the cost of bringing them together from a dilute bath is left out."], "members": [{"member": "Si(NH₂)₃–NHSiH₃", "ωB97M-V": 71.6, "PBE0-D3(BJ)": 71.4, "r²SCAN-D4": 69.3, "LC-ωPBE-D3(BJ)": 74.4, "ωB97M-V in C-PCM": 81.2}, {"member": "Si(CH₃)(NH₂)₂–NHSiH₃", "ωB97M-V": 71.3, "PBE0-D3(BJ)": 71.5, "r²SCAN-D4": 69.8, "LC-ωPBE-D3(BJ)": 74.1, "ωB97M-V in C-PCM": 79.5}, {"member": "Si(CH₃)₂(NH₂)–NHSiH₃", "ωB97M-V": 79.5, "PBE0-D3(BJ)": 78.2, "r²SCAN-D4": 74.0, "LC-ωPBE-D3(BJ)": 84.2, "ωB97M-V in C-PCM": 85.5}, {"member": "Si(CH₃)₃–NHSiH₃", "ωB97M-V": 88.7, "PBE0-D3(BJ)": 93.1, "r²SCAN-D4": 85.2, "LC-ωPBE-D3(BJ)": 97.0, "ωB97M-V in C-PCM": 87.7}], "agreement": {"margin": 4.0, "all methods": {"on_each_member's_sign": {"agree": 4, "disagree": 0}, "on_each_pair's_order": {"agree": 4, "disagree": 0, "too_close_to_tell": 2}}, "PBE0-D3(BJ) against ωB97M-V": {"on_each_member's_sign": {"agree": 4, "disagree": 0}, "on_each_pair's_order": {"agree": 5, "disagree": 0, "too_close_to_tell": 1}, "mean_difference": 0.775, "mean_absolute_difference_as_percent_of_the_mean_size": 2.0, "mean_absolute_difference_in_changes_between_members_as_percent_of_their_mean_size": 29.1}, "r²SCAN-D4 against ωB97M-V": {"on_each_member's_sign": {"agree": 4, "disagree": 0}, "on_each_pair's_order": {"agree": 5, "disagree": 0, "too_close_to_tell": 1}, "mean_difference": -3.2, "mean_absolute_difference_as_percent_of_the_mean_size": 4.1, "mean_absolute_difference_in_changes_between_members_as_percent_of_their_mean_size": 22.0}, "LC-ωPBE-D3(BJ) against ωB97M-V": {"on_each_member's_sign": {"agree": 4, "disagree": 0}, "on_each_pair's_order": {"agree": 5, "disagree": 0, "too_close_to_tell": 1}, "mean_difference": 4.65, "mean_absolute_difference_as_percent_of_the_mean_size": 6.0, "mean_absolute_difference_in_changes_between_members_as_percent_of_their_mean_size": 30.6}, "ωB97M-V in C-PCM against ωB97M-V": {"on_each_member's_sign": {"agree": 4, "disagree": 0}, "on_each_pair's_order": {"agree": 4, "disagree": 0, "too_close_to_tell": 2}, "mean_difference": 5.7, "mean_absolute_difference_as_percent_of_the_mean_size": 8.0, "mean_absolute_difference_in_changes_between_members_as_percent_of_their_mean_size": 56.6}}}]}